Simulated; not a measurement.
{"formula": "LiPdPtGa", "space_group": "I-4m2", "property": "plasma frequency and Fermi velocity", "method": {"name": "r²SCAN", "program": "The DFT code and BoltzTraP2 26.3.1", "known_error": "In our tests on 28 metals, its plasma frequencies missed the measured ones by 13% in the median and were mostly too high, most of all in the magnets Fe and FeSn, at 1.7 and 2.6 times the measured."}, "notes": ["BoltzTraP2 interpolated the bands from 349 irreducible k-points. The sums over the Fermi surface are at 300 K, without spin–orbit coupling. The plasma frequency is Drude's, unscreened. All electrons are taken to have one mean free path λ, which isn't calculated. Correlations that make electrons heavier are left out."], "structure": {"cell": {"a": 4.079, "c": 6.509}, "sites": [["Li", "2a", 0, 0, 0], ["Pd", "2c", 0, 0.5, 0.25], ["Pt", "2d", 0, 0.5, 0.75], ["Ga", "2b", 0, 0, 0.5]], "relaxed_in": "r²SCAN", "starting_structure": "a guess, made by putting other elements into another crystal's structure, and relaxing or resizing it with learned potentials"}, "values": {"plasma_frequency_eV": 7.0, "rms_fermi_velocity_1e5_m_per_s": 11.5, "resistivity_times_mean_free_path_1e-16_ohm_m2": 11.8, "lowest_plasma_frequency_eV": 5.93, "highest_plasma_frequency_eV": 8.75, "resistivity_times_mean_free_path_along_best_axis_1e-16_ohm_m2": 7.29, "resistivity_times_mean_free_path_along_worst_axis_1e-16_ohm_m2": 17.0}, "ground_state": {"method": "r²SCAN", "program": "dft", "energy_above_hull_meV_per_atom": 0, "magnetic_order": "none"}, "notes_on_the_results": {"notes": ["The plasma frequency is 5.93 eV in the ab plane and 8.75 along c, with a root mean square of 7.00. On their own k-mesh, these sums have 0.19 states per eV and atom at the Fermi level.", "The resistivity times λ is 17.0 × 10⁻¹⁶ Ω m² in the ab plane and 7.29 along c, with a harmonic mean of 11.8."]}, "run_times": {"this_property": ["r²SCAN single point with band energies, 3 runs (4 atoms, 800 k-points): from 15 s (bands at 163 k-points) to 25 s (bands at 320 k-points) on 4 vCPUs (Intel Xeon), summing to 62 s.", "BoltzTraP2, band interpolation and Boltzmann transport, 2 runs (4 atoms, 3 bands): 8 s (163 irreducible k-points) and 10 s (349 irreducible k-points) on 4 vCPUs (AMD EPYC).", "Together these used 5.3 vCPU-minutes."]}}